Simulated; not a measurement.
{"fragment": "NH", "formula": "HN", "covered_by": "O*, about 13.2 a nm²", "face": "CoAl(110)", "about": "Part of a network of reactions for the thermal atomic layer deposition of CoAl on itself. The slab was cut from the crystal at rev-vdW-DF2's lattice (a = 2.839 Å), and is 6.2 Å thick, with its lowest 50% of atoms held and Al and Co outermost. It's the face that NiAl and RhAl have lowest in rev-vdW-DF2, and its surface energy is 5% above that of CoAl's own lowest, (210), at the middle of the film's range of chemical potentials. In rev-vdW-DF2's tests of this slab with Cl, CO and an adatom, a finer k-mesh than the energies' moved an energy of adsorption by up to 0.02 eV (0.8%), a wider cell (where the site was the same) by 0.006 eV (0.3%), and more held layers by 0.04 eV (1.9%), where the percentages are of those energies' mean size. The clean slab has no moment in rev-vdW-DF2, but r²SCAN+rVV10 has a magnetic state that is 41 meV an atom lower, which isn't used.", "method": "Plane-wave PAW DFT. rev-vdW-DF2 made the structures and vibrations, from starts that learned potentials proposed, and r²SCAN+rVV10, optB88-vdW and RPBE are single points on those structures. optB88-vdW is close kin to rev-vdW-DF2, so their agreement shows little. RPBE has no dispersion, so it binds large fragments too weakly, to the slab and to each other. A star marks what is adsorbed. Energies are electronic, with no zero-point energy unless they say so. PET-MAD ran with D3 dispersion.", "no_result": "In DFT no start left it on the surface with the layer and the slab whole, and with no bond to a spectator that would count here as another species. That doesn't show that it can't bind.", "run_times": ["a search for a fragment's layers with the learned potential PET-MAD (80 atoms): 2,320 s on 16 vCPUs (AMD EPYC).", "anneals by molecular dynamics, and relaxations with a learned potential, and not DFT (76 atoms): 79 s on one shared H100.", "relaxations with a learned potential, and not DFT, 2 runs (76 to 78 atoms): 2 to 3 s each on one shared H100.", "rev-vdW-DF2 relaxation of a slab, 10 runs (76 to 78 atoms): 44 to 273 s each on 16 vCPUs (AMD EPYC, Intel Xeon).", "rev-vdW-DF2 single point on a slab, with a search for lower electronic states, 4 runs (76 atoms): 33 to 1,174 s each on 16 vCPUs (AMD EPYC).", "a search for a fragment's poses with the learned potential PET-MAD (66 atoms): 89 s on 16 vCPUs (AMD EPYC).", "a search for a fragment's poses among spectators with the learned potential PET-MAD (78 atoms): 459 s on 16 vCPUs (AMD EPYC).", "r²SCAN+rVV10 single point on a slab, with a search for lower electronic states (76 atoms): 68 s on 16 vCPUs (AMD EPYC).", "optB88-vdW single point on a slab, with a search for lower electronic states (76 atoms): 255 s on 16 vCPUs (AMD EPYC).", "RPBE single point on a slab, with a search for lower electronic states (76 atoms): 166 s on 16 vCPUs (AMD EPYC)."]}